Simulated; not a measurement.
{"model": "It's a periodic stack at 0 K, which starts as one domain with abrupt, coherent interfaces, though the search may move their outermost anions. One slab of the electrode joins the film's top to the next image's bottom, which shorts the capacitor. The cell's area is 44.9 Å², each plane has 4 of the film's cations, and the electrodes are strained onto it. Unless a change is named, the film starts stoichiometric, with each face ending in a whole plane of O, one for each outermost cation. Its polar axis is at about 55° to its normal. Polarisation is counted from the cubic fluorite's, with every O kept between its two planes of cations.", "method": "Plane-wave PAW DFT in VASP 6.6.1 at 520 eV, with 4 irreducible k-points, Gaussian smearing of 0.15 eV and no spin. For each face the learned potential PET-MAD proposed structures, from a basin-hopping search of the registry and the outermost atoms' places, at one orientation of the electrode. Where it found several low ones, they were ranked by three DFT steps each, in a film of 4 cation planes whose middle was held as in the bulk. The whole stack's atoms and its third cell vector were then relaxed in r²SCAN+rVV10, with PET-MAD proposing the steps. Every other method is a single point on that structure. In that relaxed stack PET-MAD tried 2 anions to take. After three DFT steps its best starts had 0.00 eV (where the defect left its sort of site) and 0.73 eV (from the unrelaxed site) (where the defect left its sort of site) over the one that was relaxed in r²SCAN+rVV10, as a neutral cell. The defect repeats every 45 Å² (2.2×10¹⁴ cm⁻²), with its nearest image 7.1 Å away. A defect can trade electrons with the electrodes, and a charged one is then a sheet of charge, which can cost more than a dilute one would. The O goes to O₂ at 0 K, with no zero-point energy or correction of the molecule's binding. Where atoms took each other's sites, the defect is given where it ended. The emptied site is carried with the cation planes beside it. The bands' shifts are those of the electrostatic potential at the cations. A barrier is the distance from the Fermi level to the film's band edge, extrapolated to its outermost cations along the straight line of the electrostatic potential at its middle's atoms, whose slope is the field. In a polar (001) fluorite that line is fitted with a tail from each face, which falls to 31% a plane, so its field is the one that the middle would have without the faces' distortions. r²SCAN+rVV10's edges are those of a crystal that repeats the film's middle, on a Γ-centred mesh and without spin–orbit coupling. A layer's offset is null where it lacks a fifth or more of the bulk's anions.", "known_errors": "These energies have no measured values to be checked against. Faces of nearly the same energy can have very different barriers, and the search can miss a lower one. Between HfO₂, Hf₀.₅Zr₀.₅O₂ and ZrO₂ on one electrode, beyond the usual shift between those films, 30% of the barriers differed by over 0.25 eV (14% of their mean), and the worst by 2.5 eV, which can reverse the change on switching. So such a difference may come from the face that was found, and not from the film or electrode.", "numerical_checks": "The relaxation took 16 DFT points, and left a largest force of 0.020 eV/Å. A single point with spin, repeated with a tighter tolerance as it hadn't settled, ended with no moment over 0.05 µB.", "doubts": ["Some of these results are doubtful; see the notes after them."], "the_film's_bulk": {"lattice": "stress-free", "atoms_in_its_cell": 12, "that_cell's_r²SCAN+rVV10_edges_A": [5.221, 5.012, 5.035], "angles_deg": [90.0, 90.0, 90.0], "gaps_eV": {"r²SCAN+rVV10": 4.95, "PBEsol": 4.36, "LDA": 4.28, "RPBE": 4.54, "TASK": 5.82, "HSE06": 6.12}, "the_polar_phase's_r²SCAN+rVV10_polarisation_across_the_film_uC_per_cm2": 32.0, "its_PBEsol_optical_permittivity": 5.09}, "the_electrodes": {"crystal": "hcp Ru", "face": "Ru(0001)", "r²SCAN+rVV10_bulk_a_b_c_A": [2.699, 2.699, 4.255], "principal_strains_to_fit_the_film_percent": [2.1, -0.5], "atomic_planes": 6, "atoms_in_its_first_plane": {"Ru": 7}}, "without_the_defect": {"outcome": "It stays polar, with 108% of the bulk's polarisation across its middle.", "r²SCAN+rVV10_barriers_at_the_bottom_and_top_eV": {"for_electrons": [2.12, 2.32], "for_holes": [2.83, 2.62]}, "r²SCAN+rVV10_upward_field_MV_per_cm": 1.4}, "r²SCAN+rVV10_surroundings": {"the_emptied_site": {"height_above_the_bottom_cation_plane_A": 15.44, "its_nearest_atoms_before_A": "Ru 2.05; Hf 2.12; Hf 2.14; Hf 2.14; O 2.46; O 2.50; O 2.56; O 2.70", "and_after_A": "Ru 1.78; Hf 2.15; Hf 2.16; Hf 2.18; O 2.33; O 2.39; O 2.51; O 2.72"}, "electrons_that_the_electrode's_own_atoms_gain_at_the_bottom_and_top_by_Bader": [0.01, 0.83], "cation_planes_from_the_bottom": {"height_A": [0.0, 2.95, 5.89, 8.82, 11.76, 14.65], "cations'_offset_above_their_layer's_anions_A": [0.15, 0.18, 0.17, 0.17, 0.18, 0.25], "that_offset_in_the_bulk_A": [0.17, 0.17, 0.17, 0.17, 0.17, 0.17], "states_at_the_Fermi_level_per_eV_and_cation": [0.12, 0.0057, 0.00029, 0.00044, 0.0096, 0.19], "cations'_mean_Bader_charge_e": [2.57, 2.66, 2.66, 2.66, 2.66, 2.41], "that_offset_without_the_defect_A": [0.16, 0.18, 0.18, 0.18, 0.18, 0.23], "the_defect's_shift_of_the_bands_against_the_Fermi_level_eV": [-0.01, -0.03, -0.04, -0.05, -0.1, 0.07]}}, "r²SCAN+rVV10_structure": {"formula": "O47Hf24Ru42", "cell_A": [[-3.471, 6.199, 0.0], [-7.237, 0.0, 0.0], [0.984, -1.324, 30.649]], "only_these_atoms_are_printed": "those within 4.5 Å of the defect", "the_emptied_site_x_y_z_A": [-4.93, 3.4, 15.44]}, "notes_on_the_results": {"doubts": ["The vacancy has moved from the sort of site that it was made on, which a neighbour filled, so its energy and surroundings are those of the site where it ended."]}, "run_times": ["r²SCAN+rVV10 relaxation of the film's bulk crystal in VASP (12 atoms): 676 s on 32 vCPUs (AMD EPYC).", "r²SCAN+rVV10, PBEsol, LDA, RPBE, TASK band edges of the film's bulk crystal in VASP (12 atoms): 71 s on 32 vCPUs (AMD EPYC).", "HSE06 band edges of the film's bulk crystal in VASP (12 atoms): 1,942 s on 32 vCPUs (AMD EPYC).", "r²SCAN+rVV10 Berry phases and PBEsol optical permittivity of the film's bulk crystal in VASP (12 atoms): 841 s on 32 vCPUs (AMD EPYC).", "r²SCAN+rVV10 relaxation of an electrode's bulk crystal in VASP (2 atoms): 217 s on 16 vCPUs (AMD EPYC).", "r²SCAN+rVV10 relaxation and single points of a molecule in VASP (2 atoms): 313 s on 16 vCPUs (AMD EPYC).", "search for an interface's structure with the learned potential PET-MAD, 2 runs (78 atoms): 423 to 440 s each on 32 vCPUs (AMD EPYC).", "first relaxation of a capacitor with the learned potential PET-MAD, 5 runs (90 to 114 atoms): 12 to 22 s each on 8 vCPUs (AMD EPYC, Intel Xeon).", "r²SCAN+rVV10 relaxation of a capacitor in VASP, with steps from PET-MAD, 11 runs (90 to 114 atoms): 1,089 to 5,048 s each on 32 vCPUs (AMD EPYC, Intel Xeon).", "search for a defect's site with the learned potential PET-MAD (114 atoms): 168 s on 32 vCPUs (Intel Xeon).", "r²SCAN+rVV10 single point of a capacitor in VASP, with Bader charges by critic2, 2 runs (113 to 114 atoms): 981 to 1,377 s each on 32 vCPUs (Intel Xeon).", "PBEsol, LDA, RPBE single points of a capacitor in VASP, 2 runs (113 to 114 atoms): 890 to 2,086 s each on 32 vCPUs (AMD EPYC).", "PBEsol single point of a capacitor in VASP, 2 runs (113 to 114 atoms): 1,018 to 1,226 s each on 32 vCPUs (AMD EPYC, Intel Xeon).", "r²SCAN+rVV10 single point of a capacitor with spin in VASP, 2 runs (113 to 114 atoms): 2,551 to 2,853 s each on 32 vCPUs (AMD EPYC, Intel Xeon).", "tighter r²SCAN+rVV10 single point of a capacitor with spin in VASP (113 atoms): 3,820 s on 32 vCPUs (AMD EPYC).", "TASK single point of a capacitor in VASP (114 atoms): 1,049 s on 32 vCPUs (AMD EPYC).", "r²SCAN+rVV10 band edges and Berry phase of a crystal that repeats the film's middle in VASP (12 atoms): 80 s on 32 vCPUs (Intel Xeon)."]}